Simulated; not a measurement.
{"formula": "Si(SeO3)2", "space_group": "P2_1/c", "property": "infrared spectrum", "method": {"name": "r²SCAN, from the harmonic vibrations at Γ and the Born charges", "program": "dft", "known_error": "In our tests of r²SCAN on 200 measured infrared and Raman lines of 41 crystals, half of the frequencies were within 1.6% and nine in ten within 7%, soft ones worst, but no intensity was compared with a measurement."}, "notes": ["By symmetry, the optical modes are 12Ag + 12Bg, seen in Raman spectra alone; and 14Au + 13Bu, seen in infrared spectra alone.", "Only a few kinds of bond are examined in naming a mode's motion, so it may also stretch others.", "The lines are at their harmonic, transverse frequencies. Stability away from Γ wasn't calculated. Intensities are areas, averaged over directions and for a mole of the formula as it's written. A relative one has the largest as 100, and is null where symmetry forbids the line. Brackets give the direction of the field that is absorbed. Only the main shares of the kinetic energy are given.", "The remaining notes are on the crystal's structure and ground state.", "The gap in r²SCAN is typically 20 to 30% too narrow, by our tests."], "values": {"infrared_active_lines": 27, "strongest_line_cm-1": 717, "its_intensity_km_per_mol": 1198, "total_intensity_km_per_mol": 6939, "highest_polar_longitudinal_frequency_cm-1": 888, "lines": [{"frequency_cm-1": 85, "symmetry": "Ag", "relative_intensity": null, "raman_active": true, "kinetic_energy": "Se 62%, O 38%"}, {"frequency_cm-1": 116, "symmetry": "Au (∥ b)", "relative_intensity": 0, "raman_active": false, "kinetic_energy": "Se 60%, O 29%"}, {"frequency_cm-1": 140, "symmetry": "Ag", "relative_intensity": null, "raman_active": true, "kinetic_energy": "Se 70%, O 30%"}, {"frequency_cm-1": 142, "symmetry": "Bg", "relative_intensity": null, "raman_active": true, "kinetic_energy": "Se 65%, O 35%"}, {"frequency_cm-1": 165, "symmetry": "Au (∥ b)", "relative_intensity": 2, "raman_active": false, "kinetic_energy": "Se 72%, O 22%"}, {"frequency_cm-1": 168, "symmetry": "Bg", "relative_intensity": null, "raman_active": true, "kinetic_energy": "O 63%, Se 37%"}, {"frequency_cm-1": 177, "symmetry": "Bu (⊥ b)", "relative_intensity": 2, "raman_active": false, "kinetic_energy": "Se 74%, O 22%"}, {"frequency_cm-1": 183, "symmetry": "Ag", "relative_intensity": null, "raman_active": true, "kinetic_energy": "O 73%, Se 27%"}, {"frequency_cm-1": 201, "symmetry": "Bg", "relative_intensity": null, "raman_active": true, "kinetic_energy": "Se 73%, O 27%"}, {"frequency_cm-1": 213, "symmetry": "Bu (⊥ b)", "relative_intensity": 2, "raman_active": false, "kinetic_energy": "O 71%, Si 17%"}, {"frequency_cm-1": 234, "symmetry": "Bg", "relative_intensity": null, "raman_active": true, "kinetic_energy": "O 56%, Se 44%"}, {"frequency_cm-1": 237, "symmetry": "Ag", "relative_intensity": null, "raman_active": true, "kinetic_energy": "Se 68%, O 32%"}, {"frequency_cm-1": 246, "symmetry": "Au (∥ b)", "relative_intensity": 0, "raman_active": false, "kinetic_energy": "O 77%, Se 21%"}, {"frequency_cm-1": 273, "symmetry": "Bu (⊥ b)", "relative_intensity": 8, "raman_active": false, "kinetic_energy": "O 83%, Se 15%"}, {"frequency_cm-1": 282, "symmetry": "Bu (⊥ b)", "relative_intensity": 5, "raman_active": false, "kinetic_energy": "O 89%"}, {"frequency_cm-1": 296, "symmetry": "Bg", "relative_intensity": null, "raman_active": true, "kinetic_energy": "O 80%, Se 20%"}, {"frequency_cm-1": 298, "symmetry": "Au (∥ b)", "relative_intensity": 7, "raman_active": false, "kinetic_energy": "O 72%, Se 19%"}, {"frequency_cm-1": 304, "symmetry": "Au (∥ b)", "relative_intensity": 2, "raman_active": false, "kinetic_energy": "O 84%"}, {"frequency_cm-1": 351, "symmetry": "Ag", "relative_intensity": null, "raman_active": true, "kinetic_energy": "O 88%"}, {"frequency_cm-1": 352, "symmetry": "Au (∥ b)", "relative_intensity": 8, "raman_active": false, "kinetic_energy": "O 60%, Si 33%"}, {"frequency_cm-1": 391, "symmetry": "Ag", "relative_intensity": null, "raman_active": true, "kinetic_energy": "O 95%"}, {"frequency_cm-1": 403, "symmetry": "Bu (⊥ b)", "relative_intensity": 60, "raman_active": false, "kinetic_energy": "O 64%, Si 27%"}, {"frequency_cm-1": 422, "symmetry": "Au (∥ b)", "relative_intensity": 0, "raman_active": false, "kinetic_energy": "O 50%, Si 41%"}, {"frequency_cm-1": 431, "symmetry": "Bu (⊥ b)", "relative_intensity": 17, "raman_active": false, "kinetic_energy": "Si 40%, O 37%, Se 23%"}, {"frequency_cm-1": 435, "symmetry": "Bg", "relative_intensity": null, "raman_active": true, "kinetic_energy": "O 98%"}, {"frequency_cm-1": 457, "symmetry": "Bu (⊥ b)", "relative_intensity": 67, "raman_active": false, "kinetic_energy": "Si 50%, O 50%"}, {"frequency_cm-1": 469, "symmetry": "Au (∥ b)", "relative_intensity": 0, "raman_active": false, "kinetic_energy": "O 53%, Si 40%"}, {"frequency_cm-1": 475, "symmetry": "Ag", "relative_intensity": null, "raman_active": true, "kinetic_energy": "O 95%"}, {"frequency_cm-1": 484, "symmetry": "Bg", "relative_intensity": null, "raman_active": true, "kinetic_energy": "O 83%, Se 17%"}, {"frequency_cm-1": 488, "symmetry": "Ag", "relative_intensity": null, "raman_active": true, "kinetic_energy": "O 93%"}, {"frequency_cm-1": 504, "symmetry": "Bg", "relative_intensity": null, "raman_active": true, "kinetic_energy": "O 98%"}, {"frequency_cm-1": 571, "symmetry": "Ag", "relative_intensity": null, "raman_active": true, "kinetic_energy": "O 83%, Se 17%"}, {"frequency_cm-1": 577, "symmetry": "Bu (⊥ b)", "relative_intensity": 28, "raman_active": false, "kinetic_energy": "O 49%, Si 41%", "motion": "stretches Si–O"}, {"frequency_cm-1": 583, "symmetry": "Au (∥ b)", "relative_intensity": 39, "raman_active": false, "kinetic_energy": "O 57%, Si 38%", "motion": "stretches Si–O"}, {"frequency_cm-1": 605, "symmetry": "Bu (⊥ b)", "relative_intensity": 52, "raman_active": false, "kinetic_energy": "O 52%, Si 46%", "motion": "stretches Si–O"}, {"frequency_cm-1": 610, "symmetry": "Bg", "relative_intensity": null, "raman_active": true, "kinetic_energy": "O 89%"}, {"frequency_cm-1": 619, "symmetry": "Au (∥ b)", "relative_intensity": 50, "raman_active": false, "kinetic_energy": "Si 49%, O 46%", "motion": "stretches Si–O"}, {"frequency_cm-1": 668, "symmetry": "Au (∥ b)", "relative_intensity": 16, "raman_active": false, "kinetic_energy": "O 53%, Si 38%", "motion": "stretches Si–O"}, {"frequency_cm-1": 684, "symmetry": "Bu (⊥ b)", "relative_intensity": 35, "raman_active": false, "kinetic_energy": "O 54%, Si 36%", "motion": "stretches Si–O"}, {"frequency_cm-1": 689, "symmetry": "Ag", "relative_intensity": null, "raman_active": true, "kinetic_energy": "O 89%", "motion": "stretches Se–O"}, {"frequency_cm-1": 693, "symmetry": "Bg", "relative_intensity": null, "raman_active": true, "kinetic_energy": "O 87%", "motion": "stretches Se–O"}, {"frequency_cm-1": 717, "symmetry": "Ag", "relative_intensity": null, "raman_active": true, "kinetic_energy": "O 88%", "motion": "stretches Se–O"}, {"frequency_cm-1": 717, "symmetry": "Bu (⊥ b)", "relative_intensity": 100, "raman_active": false, "kinetic_energy": "O 85%", "motion": "stretches Se–O"}, {"frequency_cm-1": 723, "symmetry": "Au (∥ b)", "relative_intensity": 6, "raman_active": false, "kinetic_energy": "O 85%", "motion": "stretches Se–O"}, {"frequency_cm-1": 767, "symmetry": "Au (∥ b)", "relative_intensity": 29, "raman_active": false, "kinetic_energy": "O 89%", "motion": "stretches Se–O"}, {"frequency_cm-1": 768, "symmetry": "Bu (⊥ b)", "relative_intensity": 40, "raman_active": false, "kinetic_energy": "O 89%", "motion": "stretches Se–O"}, {"frequency_cm-1": 834, "symmetry": "Bg", "relative_intensity": null, "raman_active": true, "kinetic_energy": "O 91%", "motion": "stretches Se–O"}, {"frequency_cm-1": 875, "symmetry": "Bg", "relative_intensity": null, "raman_active": true, "kinetic_energy": "O 92%", "motion": "stretches Se–O"}, {"frequency_cm-1": 879, "symmetry": "Bu (⊥ b)", "relative_intensity": 2, "raman_active": false, "kinetic_energy": "O 88%", "motion": "stretches Se–O and Si–O"}, {"frequency_cm-1": 887, "symmetry": "Au (∥ b)", "relative_intensity": 0, "raman_active": false, "kinetic_energy": "O 89%", "motion": "stretches Se–O and Si–O"}, {"frequency_cm-1": 888, "symmetry": "Ag", "relative_intensity": null, "raman_active": true, "kinetic_energy": "O 96%", "motion": "stretches Se–O"}]}, "structure": {"cell": {"a": 4.935, "b": 6.751, "c": 8.587, "beta": 124.29}, "sites": [["Si", "2a", 0, 0, 0], ["Se", "4e", 0.3013, 0.165, 0.788], ["O", "4e", 0.1897, 0.0913, 0.2333], ["O", "4e", 0.2688, 0.154, 0.9777], ["O", "4e", 0.2855, 0.7026, 0.5889]], "relaxed_in": "r²SCAN", "starting_structure": "a guess, made by putting other elements into another crystal's structure, and relaxing or resizing it with learned potentials"}, "ground_state": {"method": "r²SCAN", "program": "dft", "energy_above_hull_meV_per_atom": 13, "magnetic_order": "none"}, "notes_on_the_results": {"notes": ["The Born charges, as means over directions and each element's atoms, are 4.38 for Si, 2.95 for Se and −1.71 for O. A line's dipole needn't follow from the mean Born charges, since their principal values run from 1.71 to 3.89 for Se and from −3.06 to −0.93 for O."]}, "run_times": {"this_property": ["r²SCAN DFPT Γ-point phonons, permittivity and Born charges with their ground state (18 atoms, 40 k-points, further k-points of its own for the field's response): 66 s on 16 vCPUs (Intel Xeon)."]}}